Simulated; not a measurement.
{"formula": "MnMo2S4", "space_group": "C2/m", "property": "effective masses", "method": {"name": "r²SCAN without spin–orbit coupling or phonons, as the bare bands' conductivity masses, averaged over each edge's carriers at 300 K", "program": "The DFT code and BoltzTraP2 26.3.1", "known_error": "We have no test on magnets, whose masses depend strongly on the functional."}, "notes": ["A carrier's mass is the harmonic mean over directions.", "The distance to the next band is the least at one k-point, among the states within 0.1 eV of the edge.", "The masses are averaged over magnetic domains.", "The moments are held in their order, which a real crystal may have lost at 300 K. Another order, even of nearly the same energy, can halve or double a heavy mass.", "The magnetic cell is 4 times as large as the crystal's primitive cell. That folds the bands, so the next band can be the same one, brought from another wavevector.", "The remaining notes are on the crystal's structure and ground state.", "r²SCAN can choose the wrong magnetic order, or give one to a crystal that really has none."], "caution": "Some of these results are doubtful; see the notes after them.", "values": {"electron_mass_mₑ": 2.2, "electron_masses_by_direction_mₑ": {"along b": 0.87, "at 4° from the normal to the ab plane": 7.7, "at 4° from a": 12}, "electron_density_of_states_mass_mₑ": 6.0, "effective_density_of_conduction_states_at_300_K_per_cm3": 3.7e+20, "distance_to_the_next_conduction_band_of_its_spin_eV": 0.0, "hole_mass_mₑ": 0.92, "hole_masses_by_direction_mₑ": {"along b": 0.55, "at 30° from [101]": 0.81, "at 14° from [10−1]": 5.0}, "hole_density_of_states_mass_mₑ": 2.5, "effective_density_of_valence_states_at_300_K_per_cm3": 9.9e+19, "distance_to_the_next_valence_band_of_its_spin_eV": 0.01}, "structure": {"cell": {"a": 13.276, "b": 3.305, "c": 5.936, "beta": 113.15}, "sites": [["Mn", "2a", 0, 0, 0], ["Mo", "4i", 0.2565, 0, 0.3135], ["S", "4i", 0.1127, 0, 0.4541], ["S", "4i", 0.3574, 0, 0.0163]], "relaxed_in": "r²SCAN", "starting_structure": "a guess, made by putting other elements into another crystal's structure, and relaxing or resizing it with learned potentials"}, "ground_state": {"method": "r²SCAN", "program": "dft", "energy_above_hull_meV_per_atom": 40, "magnetic_order": "antiferromagnetic"}, "notes_on_the_results": {"notes": ["The gap of these bands, 0.33 eV, is well under HSE06's, 1.09, but HSE06 can overstate the gaps of such compounds, so either may be the nearer.", "The real crystal may be a metal, without these band edges.", "The remaining notes are on the crystal's structure and ground state.", "In its magnetic order, a distortion strains the crystal by up to 0.3% and shifts atoms by up to 0.01 Å, which is averaged out in the structure that is given.", "Without a U, the gap in r²SCAN of a compound with moments on an open d shell can be several times too narrow."]}, "run_times": {"this_property": ["r²SCAN single point with band energies, 6 runs (28 atoms, 144 k-points, spin-polarised): from 39 s (bands at 2 k-points) to 2.9 min (bands at 320 k-points) on 16 vCPUs (AMD EPYC), summing to 11 min.", "BoltzTraP2, band interpolation and Boltzmann transport (28 atoms, 18 bands, 565 irreducible k-points): 9 s on 4 vCPUs (AMD EPYC).", "Together these used 2.8 vCPU-hours."]}}